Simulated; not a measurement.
{"formula": "Mg2Ni7P4", "space_group": "Pmn2_1", "property": "plasma frequency and Fermi velocity", "method": {"name": "r²SCAN", "program": "The DFT code and BoltzTraP2 26.3.1", "known_error": "In our tests on 28 metals, its plasma frequencies missed the measured ones by 13% in the median and were mostly too high, most of all in the magnets Fe and FeSn, at 1.7 and 2.6 times the measured."}, "notes": ["BoltzTraP2 interpolated the bands from 1995 irreducible k-points. The sums over the Fermi surface are at 300 K, without spin–orbit coupling. The plasma frequency is Drude's, unscreened. All electrons are taken to have one mean free path λ, which isn't calculated. Correlations that make electrons heavier are left out."], "structure": {"cell": {"a": 3.536, "b": 8.981, "c": 10.135}, "sites": [["Mg", "2a", 0, 0.049, 0], ["Mg", "2a", 0, 0.4361, 0.2113], ["Ni", "2a", 0, 0.0792, 0.6825], ["Ni", "2a", 0, 0.193, 0.424], ["Ni", "2a", 0, 0.4023, 0.9179], ["Ni", "2a", 0, 0.4453, 0.5291], ["Ni", "2a", 0, 0.7517, 0.0939], ["Ni", "2a", 0, 0.7845, 0.337], ["Ni", "2a", 0, 0.8069, 0.7325], ["P", "2a", 0, 0.0239, 0.2779], ["P", "2a", 0, 0.3209, 0.7156], ["P", "2a", 0, 0.6501, 0.9003], ["P", "2a", 0, 0.6935, 0.5392]], "relaxed_in": "r²SCAN", "starting_structure": "a guess, made by putting other elements into another crystal's structure, and relaxing or resizing it with learned potentials"}, "values": {"plasma_frequency_eV": 2.36, "rms_fermi_velocity_1e5_m_per_s": 2.3, "resistivity_times_mean_free_path_1e-16_ohm_m2": 22.0, "lowest_plasma_frequency_eV": 1.83, "highest_plasma_frequency_eV": 2.96, "resistivity_times_mean_free_path_along_best_axis_1e-16_ohm_m2": 14.4, "resistivity_times_mean_free_path_along_worst_axis_1e-16_ohm_m2": 34.3}, "ground_state": {"method": "r²SCAN", "program": "dft", "energy_above_hull_meV_per_atom": 0, "magnetic_order": "none"}, "notes_on_the_results": {"notes": ["The plasma frequency is 2.96 eV along a, 2.13 along b and 1.83 along c, with a root mean square of 2.36. On their own k-mesh, these sums have 0.50 states per eV and atom at the Fermi level.", "The resistivity times λ is 14.4 × 10⁻¹⁶ Ω m² along a, 26.6 along b and 34.3 along c, with a harmonic mean of 22.0."]}, "run_times": {"this_property": ["r²SCAN single point with band energies, 13 runs (26 atoms, 144 k-points): from 32 s (bands at 56 k-points) to 3.0 min (bands at 499 k-points) on 16 vCPUs, summing to 25 min.", "BoltzTraP2, band interpolation and Boltzmann transport, 5 runs (26 atoms, 12 bands): from 3 s (56 irreducible k-points) to 27 s (1,995 irreducible k-points) on 4 vCPUs (AMD EPYC), summing to 43 s.", "Together these used 6.7 vCPU-hours."]}}